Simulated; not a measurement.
{"material": "P6₃/mmc C(0001) on Fm-3m LaP(100)", "family": "metals on semiconductors and insulators", "design": {"substrate": "LaP", "film": "C P6_3/mmc", "fit": 1}, "method": "One abrupt interface between two stoichiometric slabs in vacuum, at 0 K, with the film strained to the substrate. Indices are on the axes of each space group's standard setting. Each crystal was relaxed beforehand in r²SCAN+rVV10 in VASP. The learned potential PET-MAD ranked its faces and endings, and with D3 chose the arrangement, and but for magnetic metals and some other magnets set the film's thinning and inner displacements and each slab's far face, which DFT holds as they are. r²SCAN+rVV10 in our DFT code (PAW, 480 eV, dipole correction) relaxed up to 6 Å on each side of the interface, and the same atoms of each slab alone, for up to three pairs of endings. The values are those of the pair with the highest work of separation less the cost of its two cuts, which is the potential's less what the bare slabs gain in DFT. Band edges are those of the unstrained bulk crystals in HSE06, plus any spin–orbit shift from r²SCAN in VASP, lined up by the atoms' potentials in each slab's middle, and followed to the interface along any field there.", "check_against_measurements": {"summary": "The barriers were compared with published measurements on 249 pairs, whatever face was measured and with a pair's two barriers related by its measured gap, and were 0.45 eV off for electrons and 0.53 for holes (root mean square), with the largest misses on wide gaps. Their differences between two substrates under one metal beat predicting none, though for electrons only narrowly without the gaps of over 5 eV, but those between two metals on one substrate didn't: they were 0.44 eV off against 0.38, though 70% of those measured at 0.2 eV or more had the right sign. The works were compared with those of 62 pairs, mostly from liquid drops on ceramics or glass and then raised by 28% (the median by which the solid metals' calculated surface energies exceed their liquids' measured surface tensions), and were 0.76 J/m² too high on average, most of all on nitrides, SiC and diamond, and their differences were worse than predicting none (1.04 against 0.54 J/m²). The dipole is unchecked. Where two metals' barriers were calculated to differ by 0.65 eV or more, the measured difference was typically a third of that, so a ranking of metals is the calculation's, and may not hold in real contacts. The 25 electron barriers that were calculated at 0.6 eV or less, with 1.5 eV or more for holes, were 0.5 eV too low on average. About a fifth of the library was added after this comparison: most of its magnets, ordered alloys and semimetals, every crystal of over 24 atoms, and those with Pr, Nd or a noble gas. Eleven electron barriers with those metals, seven of them Cr's, were then 0.77 eV off, or 0.43 without Cr on BN, which was 2.2 eV too low. Three more were stopped unfinished.", "properties": {"electron barrier": {"bar": "missed, with an error in a change of substrate of 0.63 eV, against a bar of 0.40 and 1.31 for predicting no change", "least_change_taken_as_resolved": "0.65 eV"}, "hole barrier": {"bar": "missed, with an error in a change of substrate of 0.80 eV, against a bar of 0.40 and 1.71 for predicting no change", "least_change_taken_as_resolved": "0.8 eV"}}, "failed": {"a barrier's change between two metals on one substrate": "an error of 0.44 eV, against a bar of 0.40 and 0.38 for predicting no change", "work of separation": "an error in a change of 1.04 J/m², against a bar of 0.45 and 0.54 for predicting no change"}}, "known_limit": "Against measurements of liquid metals on crystals with a gap, this method's works of separation did worse than predicting no change. They are those of ideal, clean faces, and can be many times the measured ones, above all on diamond, SiC and nitrides. Our DFT code often warns that a k-mesh, which is shifted off Γ, lacks the crystal's symmetry. For 107 bulk crystals with that warning, the HSE06 gaps were within 0.1 eV of VASP's. Its effect on the slabs is untested.", "warnings": ["Nothing tests how far the two crystals would react in time, or whether this interface could be grown. Other faces, endings or oxygen contents can give very different values."], "caution": "Some of these results are doubtful; see the notes after them.", "substrate": {"formula": "LaP", "space_group": "Fm-3m", "lattice_lengths_A": [6.05, 6.05, 6.05], "face": "(100)", "cells_in_the_ending": 1, "outer_planes_before_relaxing": "LaP, LaP at 3.0 Å", "on_the_relaxed_bare_face": "each element's outermost atom lies at a depth of 0.0 Å for P and 0.0 Å for La", "hse06_gap_eV": 0.07, "r2scan_rvv10_gap_without_spin_orbit_coupling_eV": 0.05, "spin_orbit_coupling_included": true, "bare_ionisation_energy_eV": 3.97, "bare_electron_affinity_eV": 3.89}, "film": {"formula": "C", "space_group": "P6_3/mmc", "lattice_lengths_A": [2.456, 2.456, 6.64], "face": "(0001)", "cells_in_the_ending": 1, "outer_planes_before_relaxing": "C₂, C₂ at 3.3 Å", "note": "The lattice lengths are the unstrained crystal's, and the bare levels the strained film's.", "bare_work_function_eV": 4.3}, "fit": "14 cells of C(0001) on 4 of LaP(100), with [1-100] along [011], in 73.2 Å² and 176 atoms; the film is strained by +0.6% and −0.5% in the plane and +0.2% along its normal", "values": {"electron_barrier_eV": 0.0, "hole_barrier_eV": 0.07, "work_of_separation_J_per_m2": 0.38, "shortest_distance_across_A": 3.69, "interface_dipole_eV": 0.41}, "standard_errors": {"electron_barrier_eV": 0.2, "hole_barrier_eV": 0.2, "interface_dipole_eV": 0.2}, "definitions": {"electron_barrier_eV": "The substrate's conduction edge less the Fermi level.", "hole_barrier_eV": "The Fermi level less the substrate's valence edge.", "work_of_separation_J_per_m2": "The energy to part the interface into two relaxed slabs, with the film still strained.", "shortest_distance_across_A": "The shortest distance between an atom of the substrate and one of the film.", "interface_dipole_eV": "How far joining raises the film's levels against the substrate's, from where a common vacuum level puts them.", "standard_errors": "Rough allowances for tied endings, a field in a slab, charge in r²SCAN's bands or a semimetal's gap on the k-mesh. They aren't statistical, and leave out the method's own error."}, "search": ["the learned potential PET-MAD, with D3's dispersion, relaxed 32 placings, and has a work of separation of 0.14 J/m² for this one", "LaP ends, before relaxing and in one cell of its face, in LaP, LaP at 3.0 Å", "C ends, before relaxing and in one cell of its face, in C₂, C₂ at 3.3 Å"], "other_endings": [], "bonding": "shortest distance across 3.69 Å (C–P, the film's atom first); contacts within 1.17 times their covalent radii and 0.7 Å of both atoms' shortest: none", "structure": {"cell_A": [[4.278, 0.0, 0.0], [0.0, 17.111, 0.0], [0.0, 0.0, 50.4]], "symbols": "La P La P La P La P La P La P La P La P La P La P La P La P La P La P La P La P La P La P La P La P La P La P La P La P La P La P La P La P La P La P La P La P C C C C C C C C C C C C C C C C C C C C C C C C C C C C C C C C C C C C C C C C C C C C C C C C C C C C C C C C C C C C C C C C C C C C C C C C C C C C C C C C C C C C C C C C C C C C C C C C C C C C C C C C C C C C C C C C", "substrate_atoms": 64, "positions_from_the_learned_potential_A": [[2.14, 2.15, 7.71], [4.28, 0.01, 7.66], [0.0, 0.01, 10.66], [2.13, 2.14, 10.62], [2.14, 2.14, 13.64], [0.0, 0.0, 13.64], [0.0, 0.0, 16.66], [2.14, 2.14, 16.66], [2.14, 2.14, 19.69], [0.0, 0.0, 19.69], [0.0, 0.0, 22.71], [2.14, 2.14, 22.71], [2.14, 2.13, 25.7], [4.28, 17.1, 25.71], [0.01, 17.1, 28.64], [2.15, 2.12, 28.65], [2.14, 6.43, 7.71], [4.28, 4.29, 7.66], [0.0, 4.29, 10.66], [2.13, 6.42, 10.62], [2.14, 6.42, 13.64], [0.0, 4.28, 13.64], [0.0, 4.28, 16.66], [2.14, 6.42, 16.66], [2.14, 6.42, 19.69], [0.0, 4.28, 19.69], [0.0, 4.28, 22.71], [2.14, 6.42, 22.71], [2.14, 6.41, 25.71], [4.28, 4.27, 25.71], [0.01, 4.26, 28.64], [2.14, 6.4, 28.66], [2.14, 10.71, 7.71], [4.28, 8.56, 7.66], [0.0, 8.56, 10.66], [2.13, 10.7, 10.62], [2.14, 10.69, 13.64], [4.28, 8.56, 13.64], [4.28, 8.56, 16.66], [2.14, 10.69, 16.66], [2.14, 10.69, 19.69], [4.28, 8.56, 19.69], [4.28, 8.56, 22.71], [2.14, 10.69, 22.71], [2.14, 10.69, 25.71], [4.28, 8.55, 25.72], [0.01, 8.54, 28.67], [2.14, 10.68, 28.65], [2.14, 14.98, 7.71], [4.28, 12.84, 7.66], [0.0, 12.84, 10.66], [2.13, 14.98, 10.62], [2.14, 14.97, 13.64], [0.0, 12.83, 13.64], [0.0, 12.83, 16.66], [2.14, 14.97, 16.66], [2.14, 14.97, 19.69], [0.0, 12.83, 19.69], [0.0, 12.83, 22.71], [2.14, 14.97, 22.71], [2.14, 14.96, 25.71], [4.28, 12.83, 25.73], [0.01, 12.82, 28.67], [2.14, 14.96, 28.66], [0.8, 0.86, 42.74], [2.22, 0.86, 42.74], [0.84, 0.87, 39.24], [1.56, 2.09, 39.24], [0.77, 0.87, 35.79], [2.2, 0.87, 35.79], [0.77, 0.87, 32.49], [1.49, 2.09, 32.5], [0.8, 3.3, 42.74], [2.22, 3.3, 42.74], [0.84, 3.31, 39.24], [1.56, 4.53, 39.24], [0.77, 3.32, 35.79], [2.2, 3.32, 35.79], [0.78, 3.31, 32.5], [1.49, 4.54, 32.48], [2.93, 2.08, 42.74], [0.08, 2.08, 42.74], [2.98, 2.09, 39.24], [3.7, 3.31, 39.24], [2.91, 2.1, 35.79], [0.06, 2.1, 35.79], [2.91, 2.09, 32.51], [3.63, 3.31, 32.49], [0.8, 5.75, 42.74], [2.22, 5.75, 42.74], [0.84, 5.76, 39.24], [1.56, 6.98, 39.24], [0.78, 5.77, 35.77], [2.21, 5.77, 35.78], [0.78, 5.76, 32.47], [1.5, 6.98, 32.46], [2.93, 4.52, 42.74], [0.08, 4.52, 42.74], [2.98, 4.53, 39.24], [3.7, 5.76, 39.24], [2.92, 4.55, 35.8], [0.06, 4.55, 35.79], [2.91, 4.54, 32.48], [3.63, 5.76, 32.47], [0.8, 8.19, 42.74], [2.22, 8.19, 42.74], [0.84, 8.2, 39.24], [1.56, 9.42, 39.24], [0.78, 8.21, 35.77], [2.21, 8.21, 35.77], [0.79, 8.21, 32.43], [1.5, 9.43, 32.43], [2.93, 6.97, 42.74], [0.08, 6.97, 42.74], [2.98, 6.98, 39.24], [3.7, 8.2, 39.24], [2.92, 6.99, 35.78], [0.07, 6.99, 35.77], [2.92, 6.98, 32.46], [3.64, 8.2, 32.43], [0.8, 10.63, 42.74], [2.22, 10.63, 42.74], [0.84, 10.64, 39.24], [1.56, 11.87, 39.24], [0.79, 10.65, 35.76], [2.21, 10.65, 35.76], [0.79, 10.65, 32.43], [1.5, 11.88, 32.43], [2.93, 9.41, 42.74], [0.08, 9.41, 42.74], [2.98, 9.42, 39.24], [3.7, 10.64, 39.24], [2.92, 9.43, 35.76], [0.07, 9.43, 35.76], [2.92, 9.43, 32.43], [3.64, 10.65, 32.43], [0.8, 13.08, 42.74], [2.22, 13.08, 42.74], [0.84, 13.09, 39.24], [1.56, 14.31, 39.24], [0.78, 13.09, 35.76], [2.21, 13.09, 35.76], [0.79, 13.1, 32.43], [1.5, 14.32, 32.45], [2.93, 11.86, 42.74], [0.08, 11.86, 42.74], [2.98, 11.87, 39.24], [3.7, 13.09, 39.24], [2.92, 11.87, 35.76], [0.07, 11.87, 35.76], [2.93, 11.87, 32.43], [3.64, 13.1, 32.43], [0.8, 15.52, 42.74], [2.22, 15.52, 42.74], [0.84, 15.53, 39.24], [1.56, 16.76, 39.24], [0.78, 15.54, 35.78], [2.2, 15.54, 35.77], [0.77, 15.54, 32.47], [1.49, 16.76, 32.48], [2.93, 14.3, 42.74], [0.08, 14.3, 42.74], [2.98, 14.31, 39.24], [3.7, 15.53, 39.24], [2.92, 14.32, 35.77], [0.07, 14.32, 35.77], [2.92, 14.32, 32.46], [3.63, 15.54, 32.48], [2.93, 16.75, 42.74], [0.08, 16.75, 42.74], [2.98, 16.76, 39.24], [3.7, 0.87, 39.24], [2.91, 16.76, 35.78], [0.06, 16.76, 35.78], [2.91, 16.76, 32.48], [3.62, 0.88, 32.49]], "relaxed_positions_A": [[2.14, 2.15, 7.71], [4.28, 0.01, 7.66], [0.0, 0.01, 10.66], [2.13, 2.14, 10.62], [2.14, 2.14, 13.64], [0.0, 0.0, 13.64], [0.0, 0.0, 16.66], [2.14, 2.14, 16.66], [2.14, 2.14, 19.69], [0.0, 0.0, 19.69], [0.0, 0.0, 22.71], [2.14, 2.14, 22.71], [2.14, 2.14, 25.75], [4.28, 17.11, 25.76], [-0.0, 17.1, 28.72], [2.14, 2.14, 28.73], [2.14, 6.43, 7.71], [4.28, 4.29, 7.66], [0.0, 4.29, 10.66], [2.13, 6.42, 10.62], [2.14, 6.42, 13.64], [0.0, 4.28, 13.64], [0.0, 4.28, 16.66], [2.14, 6.42, 16.66], [2.14, 6.42, 19.69], [0.0, 4.28, 19.69], [0.0, 4.28, 22.71], [2.14, 6.42, 22.71], [2.14, 6.41, 25.75], [4.28, 4.28, 25.76], [-0.0, 4.28, 28.72], [2.14, 6.42, 28.72], [2.14, 10.71, 7.71], [4.28, 8.56, 7.66], [0.0, 8.56, 10.66], [2.13, 10.7, 10.62], [2.14, 10.69, 13.64], [4.28, 8.56, 13.64], [4.28, 8.56, 16.66], [2.14, 10.69, 16.66], [2.14, 10.69, 19.69], [4.28, 8.56, 19.69], [4.28, 8.56, 22.71], [2.14, 10.69, 22.71], [2.14, 10.69, 25.74], [4.28, 8.55, 25.75], [-0.0, 8.56, 28.7], [2.14, 10.69, 28.71], [2.14, 14.98, 7.71], [4.28, 12.84, 7.66], [0.0, 12.84, 10.66], [2.13, 14.98, 10.62], [2.14, 14.97, 13.64], [0.0, 12.83, 13.64], [0.0, 12.83, 16.66], [2.14, 14.97, 16.66], [2.14, 14.97, 19.69], [0.0, 12.83, 19.69], [0.0, 12.83, 22.71], [2.14, 14.97, 22.71], [2.14, 14.97, 25.75], [4.28, 12.83, 25.75], [-0.0, 12.83, 28.7], [2.14, 14.97, 28.72], [0.66, 0.85, 42.6], [2.09, 0.85, 42.6], [0.71, 0.86, 39.1], [1.43, 2.08, 39.1], [0.79, 0.86, 35.73], [2.21, 0.86, 35.73], [0.77, 0.87, 32.35], [1.48, 2.09, 32.36], [0.66, 3.3, 42.6], [2.09, 3.3, 42.6], [0.71, 3.31, 39.1], [1.43, 4.53, 39.1], [0.79, 3.3, 35.73], [2.21, 3.31, 35.73], [0.77, 3.31, 32.35], [1.48, 4.53, 32.35], [2.8, 2.07, 42.6], [-0.05, 2.07, 42.6], [2.85, 2.08, 39.1], [3.56, 3.31, 39.1], [2.93, 2.09, 35.73], [0.07, 2.08, 35.73], [2.9, 2.09, 32.36], [3.62, 3.31, 32.35], [0.66, 5.74, 42.6], [2.09, 5.74, 42.6], [0.71, 5.75, 39.1], [1.43, 6.97, 39.1], [0.79, 5.75, 35.73], [2.21, 5.75, 35.73], [0.76, 5.75, 32.35], [1.48, 6.97, 32.36], [2.8, 4.52, 42.6], [-0.05, 4.52, 42.6], [2.85, 4.53, 39.1], [3.56, 5.75, 39.1], [2.93, 4.53, 35.74], [0.08, 4.53, 35.74], [2.9, 4.53, 32.34], [3.62, 5.75, 32.35], [0.66, 8.18, 42.6], [2.09, 8.18, 42.6], [0.71, 8.19, 39.1], [1.43, 9.42, 39.1], [0.79, 8.19, 35.74], [2.22, 8.19, 35.74], [0.76, 8.2, 32.36], [1.48, 9.42, 32.36], [2.8, 6.96, 42.6], [-0.05, 6.96, 42.6], [2.85, 6.97, 39.1], [3.56, 8.19, 39.1], [2.93, 6.97, 35.74], [0.08, 6.97, 35.74], [2.9, 6.97, 32.36], [3.61, 8.2, 32.35], [0.66, 10.63, 42.6], [2.09, 10.63, 42.6], [0.71, 10.64, 39.1], [1.43, 11.86, 39.1], [0.8, 10.63, 35.74], [2.22, 10.64, 35.74], [0.77, 10.64, 32.37], [1.48, 11.86, 32.36], [2.8, 9.41, 42.6], [-0.05, 9.41, 42.6], [2.85, 9.42, 39.1], [3.56, 10.64, 39.1], [2.93, 9.42, 35.74], [0.08, 9.42, 35.74], [2.9, 9.42, 32.36], [3.62, 10.64, 32.36], [0.66, 13.07, 42.6], [2.09, 13.07, 42.6], [0.71, 13.08, 39.1], [1.43, 14.31, 39.1], [0.8, 13.08, 35.74], [2.22, 13.08, 35.74], [0.77, 13.09, 32.36], [1.49, 14.31, 32.37], [2.8, 11.85, 42.6], [-0.05, 11.85, 42.6], [2.85, 11.86, 39.1], [3.56, 13.08, 39.1], [2.94, 11.86, 35.74], [0.08, 11.86, 35.74], [2.91, 11.87, 32.36], [3.62, 13.09, 32.35], [0.66, 15.52, 42.6], [2.09, 15.52, 42.6], [0.71, 15.53, 39.1], [1.43, 16.75, 39.1], [0.8, 15.52, 35.74], [2.22, 15.53, 35.74], [0.77, 15.53, 32.36], [1.49, 16.76, 32.35], [2.8, 14.3, 42.6], [-0.05, 14.3, 42.6], [2.85, 14.31, 39.1], [3.56, 15.53, 39.1], [2.94, 14.3, 35.74], [0.08, 14.3, 35.74], [2.91, 14.31, 32.36], [3.63, 15.53, 32.36], [2.8, 16.74, 42.6], [-0.05, 16.74, 42.6], [2.85, 16.75, 39.1], [3.56, 0.86, 39.1], [2.93, 16.75, 35.74], [0.08, 16.74, 35.74], [2.91, 16.75, 32.35], [3.62, 0.87, 32.35]], "largest_force_eV_per_A": 0.146}, "notes_on_the_results": {"warnings": ["r²SCAN all but closes LaP's gap, so its edges are less sure.", "The Fermi level has reached r²SCAN's own conduction band, whose carriers hold it back, so the barriers are less sure. The edges are read just behind the relaxed atoms.", "C has few states at its Fermi level, which its faces, strain or doping can therefore move, and it's calculated without spin–orbit coupling. On this k-mesh its slab shows a gap of 0.32 eV, within which that level is unsure, and the standard errors allow half of it."]}, "run_times": ["structure search with the learned potential PET-MAD and D3 (176 atoms): 673 s on 16 vCPUs (Intel Xeon).", "r²SCAN+rVV10 potentials and edges of a bulk crystal in our DFT code (2 atoms): 5 s on 16 vCPUs (AMD EPYC).", "HSE06 band edges of a bulk crystal in our DFT code (2 atoms): 6 s on 16 vCPUs (AMD EPYC).", "r²SCAN+rVV10 relaxation of a slab in our DFT code, 3 runs (64 to 176 atoms): 59 to 955 s each on 16 vCPUs (AMD EPYC).", "r²SCAN+rVV10 single point of a slab in our DFT code (176 atoms): 1,126 s on 60 vCPUs (Intel Xeon).", "r²SCAN+rVV10 single point of a slab in our DFT code, 2 runs (64 to 112 atoms): 108 to 115 s each on 16 vCPUs (AMD EPYC)."]}